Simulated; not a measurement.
{"series": "Single impacts of Ar on α-quartz SiO₂(0001) with 9.7 geminal silanols per nm², after 9.7 exchanges per nm² of OH for Cl, along the normal, aimed at point 1 of an evenly scattered sequence", "what_changes": "the impact's energy", "about": "These values are gathered from the members' own records, and the series may have further members that aren't given here. A pair of members is compared in the methods that have both. The methods disagree on it if two put it in opposite orders, each by more than any stated margin, and it's otherwise too close to tell if one is within that margin. Signs are counted likewise. A percentage is null where the mean size is within the margin. Agreement between methods doesn't show that they're right.", "quantities": [{"quantity": "the projectile's greatest depth beneath the host's highest atom, in Å", "methods_and_checks": ["Each value is from one trajectory of a neutral atom into a slab at rest, by Born–Oppenheimer dynamics in VASP in the functional that is named. It hasn't been checked against measurements."], "members": [{"member": "25 eV", "note": "Its own record lists a doubt.", "r²SCAN": 1.55}, {"member": "50 eV", "note": "Its own record lists a doubt.", "r²SCAN": 3.75}]}, {"quantity": "the greatest kinetic energy of any of the slab's atoms, in eV", "methods_and_checks": ["Each value is from one trajectory of a neutral atom into a slab at rest, by Born–Oppenheimer dynamics in VASP in the functional that is named. It hasn't been checked against measurements."], "members": [{"member": "25 eV", "note": "Its own record lists a doubt.", "r²SCAN": 8.96}, {"member": "50 eV", "note": "Its own record lists a doubt.", "r²SCAN": 23.19}]}, {"quantity": "the potential energy at the step with the greatest force on the projectile, in eV", "methods_and_checks": ["Single points in VASP on structures from one r²SCAN trajectory for each member, counted from the slab at rest and the projectile far away. All the methods share those structures, and what an impact leaves is partly chance, so their agreement doesn't make a jump between members a trend. No such energy has been checked against a measurement."], "members": [{"member": "25 eV", "note": "Its own record lists a doubt.", "r²SCAN": 10.77, "r²SCAN+rVV10": 10.57, "PBEsol": 10.17, "RPBE": 11.61}, {"member": "50 eV", "note": "Its own record lists a doubt.", "r²SCAN": 20.18, "r²SCAN+rVV10": 19.98, "PBEsol": 19.26, "RPBE": 20.98}], "agreement": {"margin": 0.2, "all methods": {"on_each_member's_sign": {"agree": 2, "disagree": 0}, "on_each_pair's_order": {"agree": 1, "disagree": 0}}, "r²SCAN+rVV10 against r²SCAN": {"on_each_member's_sign": {"agree": 2, "disagree": 0}, "on_each_pair's_order": {"agree": 1, "disagree": 0}, "mean_difference": -0.2, "mean_absolute_difference_as_percent_of_the_mean_size": 1.3, "mean_absolute_difference_in_changes_between_members_as_percent_of_their_mean_size": 0.0}, "PBEsol against r²SCAN": {"on_each_member's_sign": {"agree": 2, "disagree": 0}, "on_each_pair's_order": {"agree": 1, "disagree": 0}, "mean_difference": -0.76, "mean_absolute_difference_as_percent_of_the_mean_size": 4.9, "mean_absolute_difference_in_changes_between_members_as_percent_of_their_mean_size": 3.4}, "RPBE against r²SCAN": {"on_each_member's_sign": {"agree": 2, "disagree": 0}, "on_each_pair's_order": {"agree": 1, "disagree": 0}, "mean_difference": 0.82, "mean_absolute_difference_as_percent_of_the_mean_size": 5.3, "mean_absolute_difference_in_changes_between_members_as_percent_of_their_mean_size": 0.4}}}]}